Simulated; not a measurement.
{"formula": "BiRh2O5", "space_group": "Pnma", "property": "orbital make-up of the electronic states", "method": {"name": "r²SCAN, with Löwdin's projections of the states", "program": "our DFT code", "known_error": "In our tests on 61 crystals, our DFT code and VASP agreed within 0.05 eV on a centre and 1 point on a share nine times in ten, but another choice of orbitals often changes a share by 10 to 60% of itself, and typically moves a centre by 0.1 eV, or by 0.3 for an early metal's d and 0.7 for a metal's p."}, "notes": ["Our DFT code projects the states on free atoms' orbitals, made orthogonal by Löwdin's method, and our own script averages over energy, so counts and shares are approximate.", "A shell's centre is the mean energy of the middle 80% of its filled states, over all its element's atoms, and its marks are the means around their 10% and 90% points. Its count includes its share of the bonds, so a formally empty shell has one too.", "What a shell has below the lowest energy that is counted, as in the 2s bands of N, O and F, is left out, so its count can be short.", "Energies are from the Fermi level, and states are counted down to −12 eV, or −17 for Bi 6s. A shell may have gaps between its marks, so its centre is a mean and needn't be a level. Weight in a distant band can pull a mark far out, and the centre too.", "Densities of states are of both spins, and are converged to about 5%, except beside narrow peaks and in dips. Those at the Fermi level are averaged over about 0.1 eV, so beside a steep edge they take in its tail.", "The rest of the states lies in shells that aren't named, such as most elements' outer s, or in no orbital, as between the atoms. Most metals' empty p shells aren't projected on, so their neighbours' counts and shares take in part of that weight.", "These states are calculated without spin–orbit coupling, which would split Bi 6p."], "structure": {"cell": {"a": 7.125, "b": 10.056, "c": 5.131}, "sites": [["Bi", "4c", 0.2422, 0.25, 0.2229], ["Rh", "8d", 0.0789, 0.559, 0.2505], ["O", "4c", 0.379, 0.25, 0.605], ["O", "8d", 0.0212, 0.1175, 0.4033], ["O", "8d", 0.1679, 0.0487, 0.9327]], "relaxed_in": "r²SCAN", "starting_structure": "a guess, made by putting other elements into another crystal's structure, and relaxing or resizing it with learned potentials"}, "values": {"filled_shells": {"Bi 6s": {"electrons_per_atom": 1.7, "centre_eV": -9.01, "lower_mark_eV": -10.9, "upper_mark_eV": -2.3}, "Bi 6p": {"electrons_per_atom": 1.2, "centre_eV": -4.92, "lower_mark_eV": -7.2, "upper_mark_eV": -1.0}, "Rh 4d": {"electrons_per_atom": 7.2, "centre_eV": -2.91, "lower_mark_eV": -6.7, "upper_mark_eV": -0.6}, "O 2p": {"electrons_per_atom": 4.9, "centre_eV": -4.43, "lower_mark_eV": -7.0, "upper_mark_eV": -1.5}}, "states_at_the_fermi_level_per_eV_per_atom": 0.34, "mean_states_per_eV_per_atom_in_ranges_from_the_fermi_level": {"−1.5 to 0 eV": 0.77, "−0.3 to 0 eV": 0.34, "0 to 0.3 eV": 0.3, "0 to 1.5 eV": 0.11}, "shares_at_the_fermi_level_percent": {"Rh 4d": 49, "O 2p": 43, "Bi 6s": 4, "Bi 6p": 2, "the rest": 3}, "states_at_the_fermi_level_per_eV_per_atom_of_its_element": {"Bi 6s": 0.1, "Bi 6p": 0.052, "Rh 4d": 0.67, "O 2p": 0.23}}, "ground_state": {"method": "r²SCAN", "program": "our DFT code", "energy_above_hull_meV_per_atom": 0, "magnetic_order": "none"}, "notes_on_the_results": {"notes": ["Within 1.5 eV of the Fermi level the density of states, per eV and atom and averaged over about 0.1 eV, is highest (1.03) at −0.95 eV. It stays above half of that from −1.68 to −0.38 eV, which reaches beyond those 1.5 eV. Unaveraged, it is under 0.002, as in a gap or a very light band, from about +0.48 to +1.33 eV.", "The remaining notes are on the crystal's structure and ground state.", "The ground state's Fermi level lies about 0.4 eV below a gap of about 0.9 eV, with 4 holes between them for every 32 atoms."]}, "run_times": {"this_property": ["Our DFT code, r²SCAN single point with density of states (32 atoms, 140 k-points, 819-point k-mesh for the density of states): 96 s on 16 vCPUs (Intel Xeon)."]}}